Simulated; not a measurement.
{"formula": "FrLi2As", "space_group": "Pmmn", "property": "orbital make-up of the electronic states", "method": {"name": "r²SCAN+rVV10, with Löwdin's projections of the states", "program": "our DFT code", "known_error": "In our tests on 61 crystals, our DFT code and VASP agreed within 0.05 eV on a centre and 1 point on a share nine times in ten, but another choice of orbitals often changes a share by 10 to 60% of itself, and typically moves a centre by 0.1 eV, or by 0.3 for an early metal's d and 0.7 for a metal's p."}, "notes": ["Our DFT code projects the states on free atoms' orbitals, made orthogonal by Löwdin's method, and our own script averages over energy, so counts and shares are approximate.", "A shell's centre is the mean energy of the middle 80% of its filled states, over all its element's atoms, and its marks are the means around their 10% and 90% points. Its count includes its share of the bonds, so a formally empty shell has one too.", "Energies are from the valence-band top, and states are counted down to −17 eV. A shell may have gaps between its marks, so its centre is a mean and needn't be a level. Weight in a distant band can pull a mark far out, and the centre too.", "The shares of the highest filled and the lowest empty state are means over any states that are degenerate with them. Those within 0.3 eV can differ, since a flatter band nearby can outweigh that state.", "The values leave out spin–orbit coupling.", "The remaining notes are on the crystal's structure and ground state.", "Nearly all the compounds of Fr from which the hull is built are copies of like elements' compounds, so a missing competing phase is likelier than usual."], "caution": "Some of these results are doubtful; see the notes after them.", "structure": {"origin_choice": 2, "cell": {"a": 4.482, "b": 7.058, "c": 6.861}, "sites": [["Fr", "2a", 0.25, 0.25, 0.0918], ["Li", "4e", 0.25, 0.0653, 0.5752], ["As", "2b", 0.25, 0.75, 0.3776]], "relaxed_in": "r²SCAN+rVV10", "starting_structure": "a guess, made by putting other elements into another crystal's structure, with its cell estimated from like compounds, by learned potentials and a fit to DFT's volumes"}, "values": {"filled_shells": {"As 4s": {"electrons_per_atom": 1.7, "centre_eV": -9.24, "lower_mark_eV": -9.7, "upper_mark_eV": -8.4}, "As 4p": {"electrons_per_atom": 4.9, "centre_eV": -1.1, "lower_mark_eV": -2.0, "upper_mark_eV": -0.4}}, "shares_within_0.3_eV_of_the_valence_band_top_percent": {"As 4p": 94, "the rest": 6}, "shares_within_0.3_eV_of_the_conduction_band_bottom_percent": {"As 4s": 14, "As 4p": 12, "the rest": 74}, "shares_of_the_highest_filled_state_percent": {"As 4p": 97, "the rest": 3}, "shares_of_the_lowest_empty_state_percent": {"As 4s": 17, "As 4p": 7, "the rest": 76}}, "ground_state": {"method": "r²SCAN+rVV10", "program": "our DFT code", "energy_above_hull_meV_per_atom": 0, "magnetic_order": "none"}, "notes_on_the_results": {"notes": ["The rest of the states lies in shells that aren't named, such as most elements' outer s, or in no orbital, as between the atoms. At the conduction-band bottom it is so large that the named shells are a poor description. Most metals' empty p shells aren't projected on, so their neighbours' counts and shares take in part of that weight.", "The remaining notes are on the crystal's structure and ground state.", "At its size, the gap in r²SCAN+rVV10 is typically 20 to 40% too narrow, by our tests, and can be under half the real one."]}, "run_times": {"this_property": ["Our DFT code, r²SCAN+rVV10 single point with density of states (8 atoms, 140 k-points, 832-point k-mesh for the density of states): 25 s on 16 vCPUs (Intel Xeon)."]}}